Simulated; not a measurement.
{"formula": "Ca2AlOsO6", "space_group": "P2_1/c", "property": "effective masses", "method": {"name": "r²SCAN without spin–orbit coupling or phonons, as the bare bands' conductivity masses, averaged over each edge's carriers at 300 K", "program": "The DFT code and BoltzTraP2 26.3.1", "known_error": "We have no test on magnets, whose masses depend strongly on the functional."}, "notes": ["A carrier's mass is the harmonic mean over directions.", "The distance to the next band is the least at one k-point, among the states within 0.1 eV of the edge.", "Spin–orbit coupling on its heavy atoms can change the masses markedly.", "The moments are held in their order, which a real crystal may have lost at 300 K. Another order, even of nearly the same energy, can halve or double a heavy mass.", "Values are capped at 50 mₑ. A heavier mass is only rough, and the interpolation's noise can make it far too light.", "Coordinates of k are in the reciprocal axes of the conventional cell.", "The remaining notes are on the crystal's structure and ground state.", "The magnetic orders were compared without spin–orbit coupling, which is strong on Os, and can change which is lowest.", "r²SCAN can choose the wrong magnetic order, or give one to a crystal that really has none."], "caution": "Some of these results are doubtful; see the notes after them.", "values": {"electron_mass_mₑ": 1.6, "electron_masses_by_direction_mₑ": {"along b": 0.87, "along a": 1.4, "normal to the ab plane": "over 50"}, "electron_density_of_states_mass_mₑ": 2.7, "effective_density_of_conduction_states_at_300_K_per_cm3": 1.1e+20, "conduction_bottom_at": "zone-boundary point k = (0, 0, 0.5)", "distance_to_the_next_conduction_band_of_its_spin_eV": 0.26, "hole_mass_mₑ": 2.1, "hole_masses_by_direction_mₑ": {"at 7° from a": 1.5, "along b": 1.6, "at 7° from the normal to the ab plane": 7.2}, "hole_density_of_states_mass_mₑ": 2.2, "effective_density_of_valence_states_at_300_K_per_cm3": 8.1e+19, "valence_top_at": "zone-boundary point k = (0.5, 0.5, 0)", "distance_to_the_next_valence_band_of_its_spin_eV": 0.3}, "structure": {"cell": {"a": 5.316, "b": 5.381, "c": 9.225, "beta": 125.13}, "sites": [["Ca", "4e", 0.2414, 0.0407, 0.7494], ["Al", "2a", 0, 0, 0], ["Os", "2d", 0.5, 0, 0.5], ["O", "4e", 0.1675, 0.2137, 0.4623], ["O", "4e", 0.2493, 0.7067, 0.4621], ["O", "4e", 0.3183, 0.0156, 0.2457]], "relaxed_in": "r²SCAN", "starting_structure": "a guess, made by putting other elements into another crystal's structure, and relaxing or resizing it with learned potentials"}, "ground_state": {"method": "r²SCAN", "program": "dft", "energy_above_hull_meV_per_atom": 0, "magnetic_order": "antiferromagnetic"}, "notes_on_the_results": {"notes": ["Electrons, whose edge lies at the zone-boundary point k = (0, 0, 0.5): 0.87 mₑ along b, 1.36 along a and 100 normal to the ab plane, with a harmonic mean of 1.58. Their density-of-states mass, with all bands and valleys, is 2.65 mₑ. At the edge's own wavevector, the next band of its spin lies 0.42 eV higher. Among the states within 0.1 eV of the edge, that vertical distance falls to about 0.26 eV.", "The gap of these bands, 0.89 eV, is well under HSE06's, 2.11, so their edges may be other states than the real ones, or have other shapes.", "The remaining notes are on the crystal's structure and ground state.", "Without a U, the gap in r²SCAN of a compound with moments on an open d shell can be several times too narrow."]}, "run_times": {"this_property": ["r²SCAN single point with band energies, 5 runs (20 atoms, 200 k-points, spin-polarised): from 33 s (bands at 295 k-points) to 37 s (bands at 263 k-points) on 16 vCPUs, summing to 3.0 min.", "BoltzTraP2, band interpolation and Boltzmann transport (20 atoms, 10 bands, 640 irreducible k-points): 10 s on 4 vCPUs (AMD EPYC).", "Together these used 48 vCPU-minutes."]}}